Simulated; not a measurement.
{"series": "Local modes of C_Al–F_O in α-Al₂O₃, by charge", "what_changes": "the charge", "about": "These values are gathered from the members' own records, and the series may have further members that aren't given here. A pair of members is compared in the methods that have both. The methods disagree on it if two put it in opposite orders, each by more than any stated margin, and it's otherwise too close to tell if one is within that margin. Signs are counted likewise. A percentage is null where the mean size is within the margin. Agreement between methods doesn't show that they're right.", "quantities": [{"quantity": "the harmonic wavenumber of the highest local vibrational mode of the defect's light atoms and their neighbours, in cm⁻¹", "methods_and_checks": ["Plane-wave PAW DFT in VASP, by finite displacements, in cells of 64 to 224 sites. Each method relaxes the defect itself, on one fixed lattice. A mode counts as local only outside the host's phonon bands, so a defect with none may still vibrate faster than one whose mode lies in a gap between them. Another method's value is for the mode that is highest in r²SCAN, though it may not be that method's own highest. It's r²SCAN's value times their ratio, which may be from a smaller cell or fewer k-points. A small v is a vacancy. For modes of heavier atoms, r²SCAN passed a check against 45 measured lines in semiconductors, with none in an oxide. It found no mode for one. Its harmonic values of the rest were 2.0% off on average and 9% at worst, and its changes between defects in one host were 8% off, with the right sign in 269 of the 270 that were over 3%. HSE06 was about 2% off, and PBEsol and RPBE 3 to 4% too low."], "members": [{"member": "0", "note": "In r²SCAN it lies 12% above the host's phonon bands. The light atom with the largest share is C (74%), which is nearest to O at 1.49 Å and O at 1.50 Å.", "r²SCAN": 979.0, "HSE06": 1011.0, "PBEsol": 944.0, "RPBE": 949.0}, {"member": "+2", "note": "In r²SCAN it lies 61% above the host's phonon bands. The light atom with the largest share is C (75%), which is nearest to O at 1.30 Å and O at 1.30 Å.", "r²SCAN": 1409.0, "HSE06": 1452.0, "PBEsol": 1401.0, "RPBE": 1386.0}, {"member": "+3", "note": "In r²SCAN it lies 60% above the host's phonon bands. The light atom with the largest share is C (75%), which is nearest to O at 1.30 Å and O at 1.30 Å.", "r²SCAN": 1402.0, "HSE06": 1446.0, "PBEsol": 1393.0, "RPBE": 1378.0}], "agreement": {"margin": 10.0, "all methods": {"on_each_member's_sign": {"agree": 3, "disagree": 0}, "on_each_pair's_order": {"agree": 2, "disagree": 0, "too_close_to_tell": 1}}, "HSE06 against r²SCAN": {"on_each_member's_sign": {"agree": 3, "disagree": 0}, "on_each_pair's_order": {"agree": 2, "disagree": 0, "too_close_to_tell": 1}, "mean_difference": 39.7, "mean_absolute_difference_as_percent_of_the_mean_size": 3.1, "mean_absolute_difference_in_changes_between_members_as_percent_of_their_mean_size": 2.8}, "PBEsol against r²SCAN": {"on_each_member's_sign": {"agree": 3, "disagree": 0}, "on_each_pair's_order": {"agree": 2, "disagree": 0, "too_close_to_tell": 1}, "mean_difference": -17.3, "mean_absolute_difference_as_percent_of_the_mean_size": 1.4, "mean_absolute_difference_in_changes_between_members_as_percent_of_their_mean_size": 6.3}, "RPBE against r²SCAN": {"on_each_member's_sign": {"agree": 3, "disagree": 0}, "on_each_pair's_order": {"agree": 2, "disagree": 0, "too_close_to_tell": 1}, "mean_difference": -25.7, "mean_absolute_difference_as_percent_of_the_mean_size": 2.0, "mean_absolute_difference_in_changes_between_members_as_percent_of_their_mean_size": 1.6}}}]}